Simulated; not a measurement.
{"formula": "Ce5Cm3N8", "space_group": "R-3m", "property": "orbital make-up of the electronic states", "method": {"name": "r²SCAN, with Löwdin's projections of the states", "program": "our DFT code", "known_error": "In our tests on 61 crystals, our DFT code and VASP agreed within 0.05 eV on a centre and 1 point on a share nine times in ten, but another choice of orbitals often changes a share by 10 to 60% of itself, and typically moves a centre by 0.1 eV, or by 0.3 for an early metal's d and 0.7 for a metal's p."}, "notes": ["Our DFT code projects the states on free atoms' orbitals, made orthogonal by Löwdin's method, and our own script averages over energy, so counts and shares are approximate.", "A shell's centre is the mean energy of the middle 80% of its filled states, over all its element's atoms, and its marks are the means around their 10% and 90% points. Its count includes its share of the bonds, so a formally empty shell has one too.", "What a shell has below the lowest energy that is counted, as in the 2s bands of N, O and F, is left out, so its count can be short.", "Energies are from the Fermi level, and states are counted down to −12 eV. A shell may have gaps between its marks, so its centre is a mean and needn't be a level. Weight in a distant band can pull a mark far out, and the centre too.", "In reality the 5f states of Cm are much changed by spin–orbit coupling and by correlation, which are left out, so their figures are only a rough guide.", "Densities of states are of both spins, and are converged to about 5%, except beside narrow peaks and in dips. Those at the Fermi level are averaged over about 0.1 eV, so beside a steep edge they take in its tail.", "The rest of the states lies in shells that aren't named, such as most elements' outer s, or in no orbital, as between the atoms. Most metals' empty p shells aren't projected on, so their neighbours' counts and shares take in part of that weight.", "The d shells of Ce and Cm are wide enough to take in part of the neighbours' states, so their weight in the filled states and at the Fermi level can be too high.", "These states are calculated without spin–orbit coupling, which would split Ce 4f.", "The remaining notes are on the crystal's structure and ground state.", "Nearly all the compounds of Cm from which the hull is built are copies of like elements' compounds, so a missing competing phase is likelier than usual.", "r²SCAN leaves the 4f electron of trivalent Ce at the Fermi level, which can make an insulator a metal. A partly filled 4f shell has several states in r²SCAN, and a calculation can end in one that is up to 0.1 eV per atom above the lowest.", "r²SCAN can give a metal moments that are too large, or that the real one lacks, and can choose the wrong order."], "caution": "The crystal's structure or ground state is in some doubt; see the notes after the results.", "structure": {"cell": {"a": 7.158, "c": 17.56}, "sites": [["Ce", "3a", 0, 0, 0], ["Ce", "3b", 0, 0, 0.5], ["Ce", "9d", 0.5, 0, 0.5], ["Cm", "9e", 0.5, 0, 0], ["N", "6c", 0, 0, 0.2485], ["N", "18h", 0.1661, 0.8339, 0.0837]], "relaxed_in": "r²SCAN", "starting_structure": "a guess, made by putting other elements into another crystal's structure, with its cell estimated from like compounds, by learned potentials and a fit to DFT's volumes"}, "values": {"filled_shells": {"Ce 5d": {"electrons_per_atom": 1.6, "centre_eV": -2.91, "lower_mark_eV": -4.3, "upper_mark_eV": -1.0}, "Ce 4f": {"electrons_per_atom": 1.0, "centre_eV": -1.0, "lower_mark_eV": -3.1, "upper_mark_eV": -0.1}, "Cm 6d": {"electrons_per_atom": 1.5, "centre_eV": -2.81, "lower_mark_eV": -4.2, "upper_mark_eV": -0.8}, "Cm 5f": {"electrons_per_atom": 7.1, "centre_eV": -2.99, "lower_mark_eV": -3.7, "upper_mark_eV": -2.2}, "N 2p": {"electrons_per_atom": 3.9, "centre_eV": -2.94, "lower_mark_eV": -4.2, "upper_mark_eV": -1.8}}, "states_at_the_fermi_level_per_eV_per_atom": 0.74, "mean_states_per_eV_per_atom_in_ranges_from_the_fermi_level": {"−1.5 to 0 eV": 0.24, "−0.3 to 0 eV": 0.53, "0 to 0.3 eV": 0.62, "0 to 1.5 eV": 2.37}, "shares_at_the_fermi_level_percent": {"Ce 4f": 80, "Ce 5d": 10, "Cm 6d": 6, "N 2p": 2, "Cm 5f": 2, "the rest": 1}, "states_at_the_fermi_level_per_eV_per_atom_of_its_element": {"Ce 5d": 0.23, "Ce 4f": 1.89, "Cm 6d": 0.24, "Cm 5f": 0.06, "N 2p": 0.034}}, "ground_state": {"method": "r²SCAN", "program": "our DFT code", "energy_above_hull_meV_per_atom": 5, "magnetic_order": "antiferromagnetic", "kind_of_order_is_decided_in_this_method": false}, "notes_on_the_results": {"notes": ["Within 1.5 eV of the Fermi level the density of states, per eV and atom and averaged over about 0.1 eV, is highest (4.56) at +1.05 eV. It stays above half of that from +0.73 to +1.48 eV. Within 1.5 eV of the Fermi level it is lowest (0.011) at −1.15 eV.", "The remaining notes are on the crystal's structure and ground state.", "The magnetic order is undecided, since the lowest states are too close to rank with confidence."]}, "run_times": {"this_property": ["Our DFT code, r²SCAN single point with density of states (32 atoms, 6×6×6 k-mesh, 11×11×11 k-mesh for the density of states, spin-polarised): 8.8 min on 16 vCPUs (Intel Xeon)."]}}